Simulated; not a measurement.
{"formula": "Zr2Ti3Rh", "space_group": "R-3m", "property": "orbital make-up of the electronic states", "method": {"name": "r²SCAN, with Löwdin's projections of the states", "program": "our DFT code", "known_error": "In our tests on 61 crystals, our DFT code and VASP agreed within 0.05 eV on a centre and 1 point on a share nine times in ten, but another choice of orbitals often changes a share by 10 to 60% of itself, and typically moves a centre by 0.1 eV, or by 0.3 for an early metal's d and 0.7 for a metal's p."}, "notes": ["Our DFT code projects the states on free atoms' orbitals, made orthogonal by Löwdin's method, and our own script averages over energy, so counts and shares are approximate.", "A shell's centre is the mean energy of the middle 80% of its filled states, over all its element's atoms, and its marks are the means around their 10% and 90% points. Its count includes its share of the bonds, so a formally empty shell has one too.", "Energies are from the Fermi level, and states are counted down to −12 eV, or −17 for Zr 4d and Ti 3d. A shell may have gaps between its marks, so its centre is a mean and needn't be a level. Weight in a distant band can pull a mark far out, and the centre too.", "Densities of states are of both spins, and are converged to about 5%, except beside narrow peaks and in dips. Those at the Fermi level are averaged over about 0.1 eV, so beside a steep edge they take in its tail.", "The rest of the states lies in shells that aren't named, such as most elements' outer s, or in no orbital, as between the atoms. Most metals' empty p shells aren't projected on, so their neighbours' counts and shares take in part of that weight."], "values": {"filled_shells": {"Zr 4d": {"electrons_per_atom": 3.2, "centre_eV": -1.26, "lower_mark_eV": -3.2, "upper_mark_eV": -0.3}, "Ti 3d": {"electrons_per_atom": 2.9, "centre_eV": -1.32, "lower_mark_eV": -3.5, "upper_mark_eV": -0.2}, "Rh 4d": {"electrons_per_atom": 8.3, "centre_eV": -3.31, "lower_mark_eV": -4.0, "upper_mark_eV": -2.2}}, "states_at_the_fermi_level_per_eV_per_atom": 1.13, "mean_states_per_eV_per_atom_in_ranges_from_the_fermi_level": {"−1.5 to 0 eV": 1.23, "−0.3 to 0 eV": 1.21, "0 to 0.3 eV": 1.1, "0 to 1.5 eV": 1.06}, "shares_at_the_fermi_level_percent": {"Ti 3d": 59, "Zr 4d": 23, "Rh 4d": 2, "the rest": 15}, "states_at_the_fermi_level_per_eV_per_atom_of_its_element": {"Zr 4d": 0.79, "Ti 3d": 1.34, "Rh 4d": 0.16}}, "structure": {"cell": {"a": 5.623, "c": 12.04}, "sites": [["Zr", "6c", 0, 0, 0.3759], ["Ti", "9d", 0.5, 0, 0.5], ["Rh", "3a", 0, 0, 0]], "relaxed_in": "r²SCAN", "starting_structure": "a guess, made by putting other elements into another crystal's structure, and relaxing or resizing it with learned potentials"}, "ground_state": {"method": "r²SCAN", "program": "our DFT code", "energy_above_hull_meV_per_atom": 0, "magnetic_order": "none"}, "notes_on_the_results": {"notes": ["Within 1.5 eV of the Fermi level the density of states, per eV and atom and averaged over about 0.1 eV, is highest (1.87) at −0.70 eV. It stays above half of that from −1.13 to +0.33 eV. Within 1.5 eV of the Fermi level it is lowest (0.56) at +0.60 eV."]}, "run_times": {"this_property": ["Our DFT code, r²SCAN single point with density of states (6 atoms, 8×8×8 k-mesh, 15×15×15 k-mesh for the density of states): 11 s on 16 vCPUs (AMD EPYC)."]}}